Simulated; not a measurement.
{"material": "P2/c InNbO₄(110) on Fd-3m Lu₂Sn₂O₇(110)", "family": "junctions of semiconductors and insulators", "design": {"substrate": "Lu2Sn2O7", "film": "InNbO4", "fit": 1}, "method": "One abrupt interface between two stoichiometric slabs in vacuum, at 0 K, with the film strained to the substrate. Indices are on the axes of each space group's standard setting. Each crystal was relaxed beforehand in r²SCAN+rVV10 in VASP. The learned potential PET-MAD ranked its faces and endings, and with D3 chose the arrangement, and but for magnetic metals and some other magnets set the film's thinning and inner displacements and each slab's far face, which DFT holds as they are. r²SCAN+rVV10 in our DFT code (PAW, 480 eV, dipole correction) relaxed up to 6 Å on each side of the interface, and the same atoms of each slab alone, for up to three pairs of endings. The values are those of the pair with the highest work of separation less the cost of its two cuts, which is the potential's less what the bare slabs gain in DFT. Band edges are those of the unstrained bulk crystals in HSE06, plus any spin–orbit shift from r²SCAN in VASP, lined up by the atoms' potentials in each slab's middle, and followed to the interface along any field there.", "check_against_measurements": {"summary": "The valence offsets were compared with published measurements on 103 pairs, whatever face was measured, and the conduction offsets on 40, many of them derived from measured gaps. They were 0.91 and 0.93 eV off (root mean square). Half of the valence offsets were within 0.38 eV, but 19 missed by over 1 eV, and the worst by 3.9 eV. Sorted afterwards, those with a face that is said to be made neutral by a partly filled plane, or with a warning of a field, did no better than predicting no change, and those with a gap of over 6 eV were about 1.2 eV off. The work and the dipole are unchecked. About a fifth of the library was added after this comparison: most of its magnets, ordered alloys and semimetals, every crystal of over 24 atoms, and those with Pr, Nd or a noble gas.", "properties": {"valence offset": {"bar": "missed, with a mean error in a change of 0.92 eV, against a bar of 0.35 and 1.76 for predicting no change", "least_change_taken_as_resolved": "0.95 eV"}, "conduction offset": {"bar": "missed, with a mean error in a change of 0.70 eV, against a bar of 0.35 and 1.42 for predicting no change", "least_change_taken_as_resolved": "0.95 eV"}}}, "known_limit": "Where our DFT code holds a lanthanide's 4f shell in the core, it uses pslibrary's PAW files with an added f projector. That projector was set by agreement with VASP, so a repeat in VASP isn't wholly independent.", "warnings": ["The 4f electrons of Lu are held in the core, as for a trivalent atom, by pslibrary's PAW files with an added f projector that was set by agreement with VASP.", "Nothing tests how far the two crystals would react in time, or whether this interface could be grown. Other faces, endings or oxygen contents can give very different values."], "caution": "Some of these results are doubtful; see the notes after them.", "substrate": {"formula": "Lu2Sn2O7", "space_group": "Fd-3m", "lattice_lengths_A": [10.24, 10.24, 10.24], "face": "(110)", "cells_in_the_ending": 1, "outer_planes_before_relaxing": "LuSnO₂, O₂ at 0.5 Å, Lu₂Sn₂O₆ at 2.0 Å (the cut goes through a plane of Lu₂Sn₂O₄, and leaves it partly filled, with LuSnO₂)", "on_the_relaxed_bare_face": "each element's outermost atom lies at a depth of 0.0 Å for O, 0.1 Å for Sn and 0.3 Å for Lu", "hse06_gap_eV": 4.45, "r2scan_rvv10_gap_without_spin_orbit_coupling_eV": 3.46, "spin_orbit_coupling_included": true, "bare_ionisation_energy_eV": 7.24, "bare_electron_affinity_eV": 2.79}, "film": {"formula": "InNbO4", "space_group": "P2/c", "lattice_lengths_A": [4.849, 5.783, 5.146], "face": "(110)", "cells_in_the_ending": 1, "outer_planes_before_relaxing": "InNbO₂, O₂ at 0.8 Å, O₂ at 2.0 Å, InNbO₂ at 2.7 Å", "on_the_relaxed_bare_face": "each element's outermost atom lies at a depth of 0.0 Å for O, 0.7 Å for In and 0.8 Å for Nb", "note": "The lattice lengths are the unstrained crystal's, and the bare levels the strained film's.", "hse06_gap_eV": 4.87, "r2scan_rvv10_gap_without_spin_orbit_coupling_eV": 3.82, "spin_orbit_coupling_included": true, "bare_ionisation_energy_eV": 8.29, "bare_electron_affinity_eV": 3.42}, "fit": "2 cells of InNbO₄(110) on 1 of Lu₂Sn₂O₇(110), with [1-10] along [1-10], in 74.1 Å² and 230 atoms; the film is strained by −0.4% and −4.1% in the plane and +2.9% along its normal", "values": {"valence_offset_eV": -0.11, "conduction_offset_eV": 0.31, "work_of_separation_J_per_m2": 1.38, "shortest_distance_across_A": 2.03, "interface_dipole_eV": 0.93, "alignment": "between types I and II, as the two valence edges are nearly level"}, "standard_errors": {}, "definitions": {"valence_offset_eV": "The film's valence edge less the substrate's.", "conduction_offset_eV": "The film's conduction edge less the substrate's.", "work_of_separation_J_per_m2": "The energy to part the interface into two relaxed slabs, with the film still strained.", "shortest_distance_across_A": "The shortest distance between an atom of the substrate and one of the film.", "interface_dipole_eV": "How far joining raises the film's levels against the substrate's, from where a common vacuum level puts them."}, "search": ["the learned potential PET-MAD, with D3's dispersion, relaxed 32 placings, and has a work of separation of 1.33 J/m² for this one", "Lu₂Sn₂O₇ ends, before relaxing and in one cell of its face, in LuSnO₂, O₂ at 0.5 Å, Lu₂Sn₂O₆ at 2.0 Å (the cut goes through a plane of Lu₂Sn₂O₄, and leaves it partly filled, with LuSnO₂)", "InNbO₄ ends, before relaxing and in one cell of its face, in InNbO₂, O₂ at 0.8 Å, O₂ at 2.0 Å, InNbO₂ at 2.7 Å"], "other_endings": [], "bonding": "shortest distance across 2.03 Å (O–Sn, the film's atom first); contacts within 1.17 times their covalent radii and 0.7 Å of both atoms' shortest: O–Sn 2.7 per nm² at 2.03–2.39 Å, Nb–O 2.7 per nm² at 2.07–2.42 Å, In–O 2.7 per nm² at 2.15–2.24 Å, O–Lu 2.7 per nm² at 2.35–2.41 Å", "structure": {"cell_A": [[7.241, 0.0, 0.0], [0.0, 10.24, 0.0], [0.0, 0.0, 51.84]], "symbols": "O O Lu Sn O O Lu Lu Sn Sn O O O O O O O O O O Lu Lu Sn Sn O O O O Lu Lu Sn Sn O O O O O O O O O O Lu Lu Sn Sn O O O O Lu Lu Sn Sn O O O O O O O O O O Lu Lu Sn Sn O O O O Lu Lu Sn Sn O O O O O O O O O O Lu Lu Sn Sn O O O O Lu Lu Sn Sn O O O O O O O O Lu Sn O O O O Nb In O O O O In Nb O O O O Nb In O O O O In Nb O O O O Nb In O O O O In Nb O O O O Nb In O O O O In Nb O O O O Nb In O O O O In Nb O O O O Nb In O O O O In Nb O O O O Nb In O O O O In Nb O O O O Nb In O O O O In Nb O O O O Nb In O O O O In Nb O O O O Nb In O O O O In Nb O O", "substrate_atoms": 110, "positions_from_the_learned_potential_A": [[5.52, 7.59, 6.75], [1.72, 7.59, 6.74], [3.62, 8.93, 7.05], [7.24, 8.69, 6.94], [1.47, 10.15, 7.08], [5.76, 10.15, 7.08], [1.82, 6.45, 8.75], [5.42, 6.45, 8.75], [1.73, 1.21, 8.61], [5.51, 1.21, 8.61], [3.62, 7.94, 8.84], [7.24, 5.31, 8.81], [7.24, 2.2, 8.53], [3.62, 0.84, 8.09], [7.24, 8.06, 8.81], [3.62, 5.1, 8.6], [1.66, 0.01, 10.24], [2.06, 2.61, 10.06], [5.17, 2.61, 10.06], [5.58, 0.01, 10.24], [7.24, 3.9, 10.36], [3.62, 8.85, 10.75], [0.0, 9.01, 10.56], [3.62, 3.92, 10.28], [5.68, 7.73, 10.87], [5.18, 5.11, 10.8], [2.05, 5.11, 10.8], [1.56, 7.73, 10.86], [5.41, 1.36, 12.31], [1.83, 1.36, 12.31], [5.45, 6.37, 12.35], [1.79, 6.37, 12.35], [7.24, 2.58, 12.28], [3.62, 0.04, 12.39], [3.62, 7.31, 12.38], [7.24, 5.46, 12.36], [3.62, 2.96, 12.24], [0.0, 9.95, 12.33], [5.19, 5.12, 13.91], [5.67, 7.68, 13.91], [1.57, 7.68, 13.91], [2.05, 5.12, 13.91], [3.62, 8.96, 14.15], [0.0, 3.84, 14.15], [3.62, 3.84, 14.15], [0.0, 8.96, 14.15], [2.05, 2.56, 14.39], [1.57, 0.0, 14.39], [5.67, 10.24, 14.39], [5.19, 2.56, 14.39], [1.81, 6.4, 15.96], [5.43, 6.4, 15.96], [1.81, 1.28, 15.96], [5.43, 1.28, 15.96], [3.62, 7.68, 15.96], [0.0, 5.12, 15.96], [0.0, 2.22, 15.96], [3.62, 0.34, 15.96], [0.0, 8.02, 15.96], [3.62, 4.78, 15.96], [1.57, 0.0, 17.53], [2.05, 2.56, 17.53], [5.19, 2.56, 17.53], [5.67, 0.0, 17.53], [0.0, 3.84, 17.77], [3.62, 8.96, 17.77], [0.0, 8.96, 17.77], [3.62, 3.84, 17.77], [5.67, 7.68, 18.01], [5.19, 5.12, 18.01], [2.05, 5.12, 18.01], [1.57, 7.68, 18.01], [5.42, 1.34, 19.59], [1.82, 1.34, 19.58], [5.44, 6.38, 19.57], [1.8, 6.38, 19.57], [0.0, 2.57, 19.63], [3.63, 0.04, 19.53], [3.62, 7.33, 19.57], [7.24, 5.47, 19.55], [3.61, 2.94, 19.67], [7.23, 9.9, 19.6], [5.19, 5.07, 21.08], [5.69, 7.69, 21.11], [1.54, 7.69, 21.1], [2.05, 5.09, 21.1], [3.61, 8.9, 21.24], [7.24, 3.91, 21.55], [3.62, 3.9, 21.61], [0.01, 8.98, 21.41], [2.06, 2.6, 21.87], [1.65, 10.24, 21.61], [5.62, 10.22, 21.67], [5.17, 2.59, 21.86], [1.85, 6.47, 23.1], [5.37, 6.47, 23.08], [1.74, 1.16, 23.24], [5.52, 1.16, 23.27], [3.56, 7.95, 23.09], [7.23, 5.35, 23.09], [7.24, 2.13, 23.33], [3.63, 0.62, 23.55], [0.05, 8.17, 23.26], [3.62, 5.09, 23.27], [1.42, 10.15, 24.81], [5.75, 10.22, 25.02], [3.62, 9.0, 25.06], [7.23, 8.63, 25.23], [5.36, 7.52, 24.99], [1.85, 7.46, 25.22], [1.67, 3.34, 45.05], [5.54, 3.93, 45.1], [0.01, 3.89, 44.31], [3.61, 3.58, 44.4], [0.44, 0.48, 43.92], [4.27, 1.72, 43.78], [6.98, 3.02, 42.67], [3.26, 4.57, 42.57], [0.56, 1.17, 41.97], [4.16, 1.1, 42.07], [5.86, 0.34, 41.76], [2.38, 2.07, 41.72], [4.57, 2.73, 40.92], [1.08, 4.52, 40.83], [2.75, 3.67, 40.56], [6.32, 3.75, 40.58], [3.71, 0.16, 40.11], [0.07, 1.95, 39.93], [2.62, 2.93, 38.86], [6.23, 4.67, 38.69], [3.61, 1.13, 38.22], [7.19, 1.17, 38.24], [1.64, 0.37, 37.96], [5.38, 2.12, 37.91], [0.32, 2.76, 37.06], [4.06, 4.52, 37.02], [5.75, 3.72, 36.74], [2.09, 3.76, 36.76], [6.71, 0.21, 36.29], [3.08, 1.95, 36.12], [5.6, 2.98, 35.04], [1.98, 4.73, 34.87], [6.6, 1.18, 34.4], [2.94, 1.22, 34.42], [4.62, 0.42, 34.14], [1.13, 2.17, 34.09], [3.31, 2.81, 33.24], [7.05, 4.57, 33.2], [1.5, 3.77, 32.91], [5.08, 3.81, 32.93], [2.46, 0.26, 32.47], [6.07, 2.0, 32.3], [1.36, 3.03, 31.22], [4.96, 4.77, 31.06], [2.35, 1.23, 30.59], [5.94, 1.26, 30.6], [0.38, 0.42, 30.34], [4.13, 2.21, 30.26], [6.33, 2.83, 29.43], [2.81, 4.59, 29.35], [4.51, 3.79, 29.05], [0.84, 3.83, 29.09], [5.48, 0.3, 28.62], [1.81, 1.99, 28.52], [4.51, 3.08, 27.39], [0.83, 4.74, 27.2], [5.4, 1.3, 26.79], [1.57, 1.07, 26.91], [3.38, 0.75, 26.31], [0.11, 2.0, 26.29], [1.67, 8.46, 45.05], [5.54, 9.05, 45.1], [0.01, 9.01, 44.31], [3.61, 8.7, 44.4], [0.44, 5.6, 43.92], [4.27, 6.84, 43.78], [6.98, 8.14, 42.67], [3.26, 9.69, 42.57], [0.56, 6.29, 41.97], [4.16, 6.22, 42.07], [5.86, 5.46, 41.76], [2.38, 7.19, 41.72], [4.57, 7.85, 40.92], [1.08, 9.64, 40.83], [2.75, 8.79, 40.56], [6.32, 8.87, 40.58], [3.71, 5.28, 40.11], [0.07, 7.07, 39.93], [2.62, 8.05, 38.86], [6.23, 9.79, 38.69], [3.61, 6.25, 38.22], [7.19, 6.29, 38.24], [1.64, 5.49, 37.96], [5.38, 7.24, 37.91], [0.32, 7.88, 37.06], [4.06, 9.64, 37.02], [5.75, 8.84, 36.74], [2.09, 8.88, 36.76], [6.71, 5.33, 36.29], [3.08, 7.07, 36.12], [5.6, 8.1, 35.04], [1.98, 9.85, 34.87], [6.6, 6.3, 34.4], [2.94, 6.34, 34.42], [4.62, 5.54, 34.14], [1.13, 7.29, 34.09], [3.31, 7.93, 33.24], [7.05, 9.69, 33.2], [1.5, 8.89, 32.91], [5.08, 8.93, 32.93], [2.46, 5.38, 32.47], [6.07, 7.12, 32.3], [1.37, 8.11, 31.23], [4.96, 9.9, 31.04], [2.4, 6.29, 30.59], [5.94, 6.36, 30.6], [0.39, 5.56, 30.32], [4.13, 7.36, 30.27], [6.26, 7.96, 29.4], [2.78, 9.78, 29.36], [4.46, 8.95, 29.08], [0.83, 8.87, 29.22], [5.48, 5.42, 28.66], [1.95, 7.16, 28.59], [4.24, 8.42, 27.31], [0.74, 9.69, 27.27], [5.27, 6.52, 26.88], [1.74, 6.3, 26.94], [3.44, 5.71, 26.52], [7.16, 7.3, 26.78]], "relaxed_positions_A": [[5.52, 7.59, 6.75], [1.72, 7.59, 6.74], [3.62, 8.93, 7.05], [7.24, 8.69, 6.94], [1.47, 10.15, 7.08], [5.76, 10.15, 7.08], [1.82, 6.45, 8.75], [5.42, 6.45, 8.75], [1.73, 1.21, 8.61], [5.51, 1.21, 8.61], [3.62, 7.94, 8.84], [7.24, 5.31, 8.81], [7.24, 2.2, 8.53], [3.62, 0.84, 8.09], [7.24, 8.06, 8.81], [3.62, 5.1, 8.6], [1.66, 0.01, 10.24], [2.06, 2.61, 10.06], [5.17, 2.61, 10.06], [5.58, 0.01, 10.24], [7.24, 3.9, 10.36], [3.62, 8.85, 10.75], [0.0, 9.01, 10.56], [3.62, 3.92, 10.28], [5.68, 7.73, 10.87], [5.18, 5.11, 10.8], [2.05, 5.11, 10.8], [1.56, 7.73, 10.86], [5.41, 1.36, 12.31], [1.83, 1.36, 12.31], [5.45, 6.37, 12.35], [1.79, 6.37, 12.35], [7.24, 2.58, 12.28], [3.62, 0.04, 12.39], [3.62, 7.31, 12.38], [7.24, 5.46, 12.36], [3.62, 2.96, 12.24], [0.0, 9.95, 12.33], [5.19, 5.12, 13.91], [5.67, 7.68, 13.91], [1.57, 7.68, 13.91], [2.05, 5.12, 13.91], [3.62, 8.96, 14.15], [0.0, 3.84, 14.15], [3.62, 3.84, 14.15], [0.0, 8.96, 14.15], [2.05, 2.56, 14.39], [1.57, 0.0, 14.39], [5.67, 10.24, 14.39], [5.19, 2.56, 14.39], [1.81, 6.4, 15.96], [5.43, 6.4, 15.96], [1.81, 1.28, 15.96], [5.43, 1.28, 15.96], [3.62, 7.68, 15.96], [0.0, 5.12, 15.96], [0.0, 2.22, 15.96], [3.62, 0.34, 15.96], [0.0, 8.02, 15.96], [3.62, 4.78, 15.96], [1.57, 0.0, 17.53], [2.05, 2.56, 17.53], [5.19, 2.56, 17.53], [5.67, 0.0, 17.53], [0.0, 3.84, 17.77], [3.62, 8.96, 17.77], [0.0, 8.96, 17.77], [3.62, 3.84, 17.77], [5.67, 7.68, 18.01], [5.19, 5.12, 18.01], [2.05, 5.12, 18.01], [1.57, 7.68, 18.01], [5.42, 1.34, 19.55], [1.83, 1.33, 19.55], [5.45, 6.38, 19.56], [1.8, 6.38, 19.56], [0.0, 2.57, 19.61], [3.63, 0.05, 19.5], [3.62, 7.34, 19.57], [7.24, 5.46, 19.53], [3.61, 2.92, 19.67], [7.23, 9.93, 19.59], [5.2, 5.08, 21.07], [5.69, 7.7, 21.1], [1.54, 7.7, 21.08], [2.04, 5.09, 21.09], [3.61, 8.9, 21.21], [7.24, 3.91, 21.53], [3.62, 3.91, 21.59], [0.01, 8.99, 21.39], [2.06, 2.63, 21.87], [1.67, 10.25, 21.57], [5.6, 10.23, 21.63], [5.18, 2.62, 21.85], [1.86, 6.49, 23.05], [5.37, 6.49, 23.03], [1.75, 1.16, 23.2], [5.51, 1.17, 23.23], [3.56, 7.97, 23.04], [7.23, 5.38, 23.01], [7.24, 2.11, 23.26], [3.64, 0.61, 23.53], [0.06, 8.17, 23.23], [3.62, 5.14, 23.23], [1.44, 10.13, 24.76], [5.75, 10.2, 24.97], [3.63, 8.99, 25.0], [7.24, 8.64, 25.19], [5.35, 7.53, 24.93], [1.89, 7.45, 25.17], [1.65, 3.33, 45.0], [5.51, 3.92, 45.05], [-0.01, 3.88, 44.26], [3.59, 3.57, 44.35], [0.41, 0.47, 43.87], [4.24, 1.71, 43.73], [6.96, 3.01, 42.62], [3.23, 4.56, 42.52], [0.54, 1.16, 41.92], [4.14, 1.09, 42.03], [5.84, 0.33, 41.71], [2.35, 2.06, 41.67], [4.55, 2.72, 40.87], [1.06, 4.51, 40.78], [2.73, 3.66, 40.51], [6.3, 3.74, 40.54], [3.68, 0.15, 40.06], [0.05, 1.94, 39.89], [2.59, 2.92, 38.81], [6.2, 4.66, 38.64], [3.58, 1.12, 38.17], [7.17, 1.16, 38.2], [1.61, 0.36, 37.91], [5.35, 2.11, 37.87], [0.29, 2.75, 37.02], [4.04, 4.51, 36.97], [5.72, 3.71, 36.69], [2.06, 3.75, 36.71], [6.69, 0.2, 36.24], [3.06, 1.94, 36.08], [5.58, 2.97, 34.99], [1.95, 4.72, 34.82], [6.57, 1.17, 34.35], [2.91, 1.21, 34.37], [4.6, 0.41, 34.09], [1.1, 2.16, 34.04], [3.28, 2.8, 33.19], [7.02, 4.56, 33.15], [1.47, 3.76, 32.87], [5.05, 3.8, 32.89], [2.44, 0.25, 32.42], [6.04, 1.99, 32.25], [1.34, 3.02, 31.17], [4.94, 4.77, 31.0], [2.34, 1.23, 30.54], [5.93, 1.25, 30.55], [0.36, 0.4, 30.31], [4.12, 2.21, 30.21], [6.32, 2.82, 29.38], [2.8, 4.58, 29.28], [4.49, 3.78, 28.99], [0.83, 3.83, 29.02], [5.48, 0.28, 28.58], [1.8, 1.99, 28.47], [4.52, 3.06, 27.32], [0.8, 4.76, 27.14], [5.42, 1.28, 26.75], [1.58, 1.06, 26.87], [3.38, 0.72, 26.26], [0.13, 1.99, 26.22], [1.65, 8.45, 45.0], [5.51, 9.04, 45.05], [-0.01, 9.0, 44.26], [3.59, 8.69, 44.35], [0.41, 5.59, 43.87], [4.24, 6.83, 43.73], [6.96, 8.13, 42.62], [3.23, 9.68, 42.52], [0.54, 6.28, 41.92], [4.14, 6.21, 42.03], [5.84, 5.45, 41.71], [2.35, 7.18, 41.67], [4.55, 7.84, 40.87], [1.06, 9.63, 40.78], [2.73, 8.78, 40.51], [6.3, 8.86, 40.54], [3.68, 5.27, 40.06], [0.05, 7.06, 39.89], [2.59, 8.04, 38.81], [6.2, 9.78, 38.64], [3.58, 6.24, 38.17], [7.17, 6.28, 38.2], [1.61, 5.48, 37.91], [5.35, 7.23, 37.87], [0.29, 7.87, 37.02], [4.04, 9.63, 36.97], [5.72, 8.83, 36.69], [2.06, 8.87, 36.71], [6.69, 5.32, 36.24], [3.06, 7.06, 36.08], [5.58, 8.09, 34.99], [1.95, 9.84, 34.82], [6.57, 6.29, 34.35], [2.91, 6.33, 34.37], [4.6, 5.53, 34.09], [1.1, 7.28, 34.04], [3.28, 7.92, 33.19], [7.02, 9.68, 33.15], [1.47, 8.88, 32.87], [5.05, 8.92, 32.89], [2.44, 5.37, 32.42], [6.04, 7.11, 32.25], [1.34, 8.1, 31.18], [4.93, 9.89, 30.98], [2.38, 6.28, 30.54], [5.93, 6.35, 30.56], [0.37, 5.55, 30.28], [4.11, 7.35, 30.23], [6.24, 7.94, 29.34], [2.77, 9.78, 29.29], [4.44, 8.93, 29.04], [0.82, 8.87, 29.16], [5.48, 5.41, 28.61], [1.95, 7.17, 28.54], [4.24, 8.41, 27.25], [0.7, 9.7, 27.21], [5.29, 6.52, 26.83], [1.76, 6.29, 26.88], [3.46, 5.67, 26.5], [7.18, 7.3, 26.71]], "largest_force_eV_per_A": 0.021}, "notes_on_the_results": {"warnings": ["Lu₂Sn₂O₇'s bare levels, and so the dipole, are those of its partly filled plane, and may be far from a real surface's. So may the line-up, where the crystals hardly bond."]}, "run_times": ["structure search with the learned potential PET-MAD and D3 (230 atoms): 995 s on 16 vCPUs (AMD EPYC).", "r²SCAN+rVV10 potentials and edges of a bulk crystal in our DFT code (22 atoms): 13 s on 16 vCPUs (Intel Xeon).", "HSE06 band edges of a bulk crystal in our DFT code (22 atoms): 126 s on 60 vCPUs (AMD EPYC).", "r²SCAN+rVV10 potentials and edges of a bulk crystal in our DFT code (12 atoms): 7 s on 16 vCPUs (AMD EPYC).", "HSE06 band edges of a bulk crystal in our DFT code (12 atoms): 10 s on 16 vCPUs (AMD EPYC).", "r²SCAN+rVV10 relaxation of a slab in our DFT code, 2 runs (110 to 230 atoms): 271 to 2,797 s each on 16 vCPUs (AMD EPYC).", "r²SCAN+rVV10 single point of a slab in our DFT code, 2 runs (110 to 230 atoms): 288 to 4,420 s each on 16 vCPUs (Intel Xeon).", "r²SCAN+rVV10 relaxation of a slab in our DFT code (120 atoms): 76 s on 16 vCPUs (AMD EPYC).", "r²SCAN+rVV10 single point of a slab in our DFT code (120 atoms): 96 s on 16 vCPUs (Intel Xeon)."]}